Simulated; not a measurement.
{"formula": "Zn2(TeO3)F2", "space_group": "Pnma", "property": "dielectric response", "method": {"name": "r²SCAN perturbation theory, at 0 K", "program": "dft", "known_error": "In our tests against measurements, in r²SCAN, electronic permittivities of main-group and closed-shell compounds were typically 4% too high (65 crystals), and static ones under 20 were 4% off (85, mostly measured at room temperature)."}, "notes": ["The indices and the reflectance, at normal incidence, hold well below the gap and above the vibrations, and the polarisability is by Clausius and Mossotti's relation. A single permittivity is a mean over directions, and the single index and the reflectance follow from the mean electronic permittivity. The principal indices are listed lowest first, and the birefringence is their spread.", "Tensors have x along a and y in the plane of a and b, and a Born tensor is that of the atom at its site's listed position, with a row for each direction of the field. An element's sites are numbered in the structure's order.", "The listed frequencies are harmonic, at Γ and transverse, with each degenerate set given once. Stability away from Γ wasn't calculated.", "The values leave out spin–orbit coupling.", "The remaining notes are on the crystal's structure and ground state.", "The gap in r²SCAN is typically 20 to 30% too narrow, by our tests."], "values": {"static_permittivity": 10.9, "electronic_permittivity": 3.57, "ionic_permittivity": 7.32, "refractive_index": 1.89, "principal_refractive_indices": [1.824, 1.917, 1.923], "birefringence": 0.099, "reflectance_below_the_gap": 0.095, "electronic_polarisability_Å3_per_formula_unit": 10.9, "static_permittivity_tensor": [[11.7, 0, 0], [0, 11.5, 0], [0, 0, 9.46]], "electronic_permittivity_tensor": [[3.68, 0, 0], [0, 3.7, 0], [0, 0, 3.33]], "born_charges_e": [{"site": "Zn", "mean": 2.45, "tensor": [[2.31, 0.24, 0.17], [0, 2.63, -0.03], [-0.05, 0.23, 2.41]]}, {"site": "Te", "mean": 3.32, "tensor": [[3.93, 0, 0.24], [0, 3.41, 0], [0.23, 0, 2.64]]}, {"site": "O1", "mean": -1.74, "tensor": [[-1.82, 0, -1.15], [0, -1.46, 0], [-0.42, 0, -1.95]]}, {"site": "O2", "mean": -1.85, "tensor": [[-1.88, -0.52, -0.5], [-0.71, -2.32, -0.49], [-0.06, -0.03, -1.35]]}, {"site": "F", "mean": -1.39, "tensor": [[-1.48, 0.06, -0.06], [-0.03, -1.28, 0], [-0.04, -0.01, -1.4]]}], "infrared_active_frequencies_cm-1": [83, 89, 100, 119, 120, 138, 156, 161, 171, 183, 201, 204, 205, 210, 217, 224, 250, 266, 272, 278, 289, 306, 323, 350, 362, 395, 464, 484, 485, 620, 648, 678, 753, 755], "permittivity_that_each_adds": [0.08, 0.23, 0.16, 0.0, 0.11, 0.06, 1.08, 0.08, 0.51, 0.0, 0.1, 0.3, 0.26, 1.03, 0.36, 1.03, 0.16, 0.13, 0.05, 0.36, 0.08, 0.11, 0.0, 0.09, 0.0, 0.2, 0.01, 0.08, 0.11, 0.18, 0.06, 0.24, 0.05, 0.03], "other_optical_frequencies_cm-1": [66, 88, 89, 104, 105, 108, 113, 120, 123, 127, 131, 139, 144, 156, 157, 168, 170, 173, 178, 182, 195, 206, 207, 207, 210, 214, 218, 222, 230, 237, 241, 245, 253, 256, 256, 260, 266, 297, 318, 324, 342, 357, 358, 376, 377, 390, 416, 451, 453, 463, 464, 474, 626, 661, 662, 764, 793, 798, 809], "highest_polar_longitudinal_frequency_cm-1": 781}, "structure": {"cell": {"a": 7.452, "b": 10.166, "c": 5.246}, "sites": [["Zn", "8d", 0.0835, 0.0694, 0.2415], ["Te", "4c", 0.3003, 0.25, 0.6851], ["O", "4c", 0.1489, 0.25, 0.3896], ["O", "8d", 0.0413, 0.6166, 0.086], ["F", "8d", 0.162, 0.5421, 0.5701]], "relaxed_in": "r²SCAN", "starting_structure": "a guess, made by putting other elements into another crystal's structure, and relaxing or resizing it with learned potentials"}, "ground_state": {"method": "r²SCAN", "program": "dft", "energy_above_hull_meV_per_atom": 0, "magnetic_order": "none"}, "notes_on_the_results": {"notes": ["Of the 7.32 that the ions add to the mean permittivity, 1.08 comes from the vibration at 156 cm⁻¹ (kinetic energy 49% Zn, 30% O and 16% Te), 1.03 from that at 224 cm⁻¹ (62% F, 17% Zn and 12% O) and 1.03 from that at 210 cm⁻¹ (33% O, 32% F and 31% Zn). The lowest vibration that adds 0.1 or more is at 89 cm⁻¹ (47% Zn, 31% Te and 17% O), and adds 0.23. The polar vibrations' mean frequency, weighted by what each adds and taken over inverse squares, is 188 cm⁻¹. That leaves out those under 89 cm⁻¹, which together add only 0.08.", "The lowest optical vibration's kinetic energy is 49% Te and 39% Zn, and the highest one's 92% O.", "The structure's symmetry forbids piezoelectricity."]}, "run_times": {"this_property": ["r²SCAN DFPT Γ-point phonons, permittivity and Born charges with their ground state (32 atoms, 45 k-points, further k-points of its own for the field's response): 3.2 min on 16 vCPUs (Intel Xeon)."]}}